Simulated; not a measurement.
{"series": "Thermal ALD from Rh(cod)Cp and N2H4", "what_changes": "the film or its face", "about": "These values are gathered from the members' own records, and the series may have further members that aren't given here. A pair of members is compared in the methods that have both. The methods disagree on it if two put it in opposite orders, each by more than any stated margin, and it's otherwise too close to tell if one is within that margin. Signs are counted likewise. A percentage is null where the mean size is within the margin. Agreement between methods doesn't show that they're right.", "quantities": [{"quantity": "the lowest temperature at which the film grows, limited or not, in K", "methods_and_checks": ["Our own mean-field simulations of thermal ALD on one face of the film, every 25 °C from 50 to 650 °C, with rate constants from plane-wave DFT: rev-vdW-DF2's structures and vibrations, and each functional's single points. Doses are 10 Pa of the precursor for 2 s and 100 Pa of each co-reactant for 10 s. optB88-vdW is close kin to rev-vdW-DF2, and RPBE has no dispersion, which can give a molecule a false barrier to landing. The model has only the film's own surface and buries free carbon only where a quantity says so, so it can miss the decomposition that ends a real window. It assumes that by-products never return, so that an uphill cycle can run, that a dose of Si or B limits itself, and that just one layer of a compound film can react in a cycle, and mixes freely. It also assumes that H and a co-reactant's own species don't crowd the precursor's, though in DFT's layers they do. Many windows rest on that, so a note gives rev-vdW-DF2's value with shared crowding where it differs. Each cycle has its own list of steps, whose choice can change a carbon-bearing precursor's growth hundreds of times, and decide whether there is any. A full layer can jam, since a step's products need their whole size in it, which can give a false lack of growth. Growth can be very sensitive to those sizes: making one residue 7% smaller cut one cycle's a hundredfold, and giving fragments that differ only in H their own sizes, in place of one, moved some onsets by over 200 K, in several functionals alike. Growth counts as the film's where it's near its composition, the precursor doesn't go on depositing with its residues, and no one foreign solid stays favoured, with over one atom a nm² of its foreign elements on the face, through all the doses (in unlimited growth, the precursor's) of the last cycle, or of most of the last ones where they swing. One usually is after some dose, so a real film may be impure. Growth doesn't count as self-limited where a longer dose of the precursor, or of a co-reactant with Al or Zn, was found to raise the deposit steeply, to several layers. All four functionals put every checked deposition from a halide, a carbonyl or RuO4 too far uphill, by about half of its enthalpy's mean size, so a lack of growth, or etching, may be false even where they agree. This model missed our pass mark against published processes (70% of each outcome right, and temperatures within 50 K, better than guessing their median and 75% in order). So did an earlier version, whose cases guided its changes. It ran at its own doses, on flat faces, and is fitted to no case, but wasn't built blind to any. Growth counted, self-limited or not, at any temperature that the paper tried, unless one foreign solid stayed favoured. The figures are rev-vdW-DF2's. Its new cases are too few for a pass. Of 6 processes that grew the metal, it grew it in 3, but all of those are just old cases with one more dose. In 6 that grew an oxide or a nitride, it grew no metal, but nothing else either. For 7 precursors, its temperatures of decomposition were a mean 219 K from the published ones (42% of the absolute temperature; +162 K with its sign), or 120 K (23%; +40 K) if their carbon can become graphite, against 85 K for guessing their median. Many of the published ones are only upper bounds, and one is disputed. On the old cases, which are no test of the changes, it grew the metal in 19 of the 24 that did (RPBE in 4, and rev-vdW-DF2 in 2 if every adsorbate crowds every other), and wrongly in 3 of the 11 that didn't. It was off by 78 K (16%; +58 K) in 18 lowest reported temperatures of growth, against 47 K for guessing, and by 267 K (50%; +255 K) in 8 of decomposition, or 126 K (24%; +37 K) with graphite, against 86 K. Temperatures outside 50 to 650 °C count as those ends, and without graphite 9 of the 15 precursors didn't decompose below 650 °C. Most of the processes that grew the metal burn the ligands of Ru, Rh or Ir, and none confirms the model's growth from a chloride, or of a silicide or an aluminide. The model also missed our pass mark on published processes for Co, Cu, Ni, Pt, W and four nitrides, with no silicide or aluminide among them. They were listed beforehand, but the model was then changed after runs on closely related cycles, and a few weren't calculated. In rev-vdW-DF2 it grew the metal in 13 of 15 that did (7 if every adsorbate crowds every other, and 4 in RPBE), though two of those were only a Cu precursor's own decomposition. The count stayed at 13 until more of nitrogen's steps were added, which made it 14, but that came after these results had been seen, so the gain is no test. It grew the metal in just 2 of 12 more that had been set aside as poorer tests. It grew a conducting nitride in 2 of 10 that did, and only from 450 °C. Of 28 that gave an oxide, another nitride or nothing, it wrongly grew the conductor in 11 (4 with that crowding), and nothing in 14. With O₂ or O₃ as the only co-reactant, all 12 processes of Co, Cu, Ni and W really gave oxides, but it gave the metal in 7. It was off by a mean 122 K (23% of the absolute temperature; +89 K with its sign) in 11 lowest reported temperatures of growth, most of all on the nitrides, against 79 K for guessing their median. In 11 temperatures of decomposition, many only bounds and none on Cu or Ni, it was off by 264 K (51%; +264 K), or 135 K (26%; +84 K) with graphite, against 66 K. Those figures count as 650 °C the 2 that didn't grow below that, and the 7 that didn't decompose (1 with graphite)."], "members": [{"member": "Rh(100)", "note": "None up to 923 K in RPBE. With shared crowding, 748 K. The cycles already deposit from 673 K in optB88-vdW (solid C), and only the favouring of that solid keeps this from counting. How much of it would form wasn't calculated. At 400 °C, in most or all of the last cycles, rev-vdW-DF2 favours solid C after Rh(cod)Cp, by 0.64 eV an atom. The model keeps such atoms on top, for another dose to remove, so a real film may be less pure, or that solid. The precursor's carbon has no sink in the model's main runs, so any that stays shuts the face, and limits the growth by assumption. A lack of deposition by the precursor alone, or a window's upper end, is therefore no sign that it's stable. In the other limit, if its carbon can also become graphite with no barrier, which may be too easy, the precursor alone first goes on depositing at 275 °C in rev-vdW-DF2. Only bare C atoms and chains become graphite, so any other fragments can jam the face, and delay that by over 100 K. At 350 to 400 °C in rev-vdW-DF2; 425 °C in r²SCAN+rVV10; 375 to 425 °C in optB88-vdW the cycles don't settle, but swing, and their mean is given. Such swings need the model's uniform layer, and may not be real.", "rev-vdW-DF2": 673.0, "r²SCAN+rVV10": 698.0, "optB88-vdW": 698.0}, {"member": "Rh(111)", "note": "None up to 923 K in RPBE. With shared crowding, 773 K. The cycles already deposit from 598 K in rev-vdW-DF2 (solid C), 623 K in r²SCAN+rVV10 (solid C) and 623 K in optB88-vdW (solid C), and only the favouring of that solid keeps this from counting. How much of it would form wasn't calculated. At 400 °C rev-vdW-DF2 favours solid C after Rh(cod)Cp, by 0.82 eV an atom. The model keeps such atoms on top, for another dose to remove, so a real film may be less pure, or that solid. The precursor's carbon has no sink in the model's main runs, so any that stays shuts the face, and limits the growth by assumption. A lack of deposition by the precursor alone, or a window's upper end, is therefore no sign that it's stable. In the other limit, if its carbon can also become graphite with no barrier, which may be too easy, the precursor alone first goes on depositing at 375 °C in rev-vdW-DF2. Only bare C atoms and chains become graphite, so any other fragments can jam the face, and delay that by over 100 K. At 300 to 350 °C in rev-vdW-DF2; 350 to 375 °C in r²SCAN+rVV10; 325 to 375 °C in optB88-vdW the cycles don't settle, but swing, and their mean is given. Such swings need the model's uniform layer, and may not be real.", "rev-vdW-DF2": 648.0, "r²SCAN+rVV10": 648.0, "optB88-vdW": 648.0}, {"member": "Rh(211)", "note": "None up to 923 K in RPBE. With shared crowding, 698 K. The cycles already deposit from 573 K in rev-vdW-DF2 (solid C), 598 K in r²SCAN+rVV10 (solid C) and 573 K in optB88-vdW (solid C), and only the favouring of that solid keeps this from counting. How much of it would form wasn't calculated. At 375 °C rev-vdW-DF2 favours solid C after Rh(cod)Cp, by 1.07 eV an atom. The model keeps such atoms on top, for another dose to remove, so a real film may be less pure, or that solid. In the model all sites are alike, and each fragment and top has the best place that was found, so on this face every site can act as the step's edge, and the terraces have no paths of their own. As the precursor lands, a ligand already lets go of much of its hold on the metal, so its binding includes that, and its first barriers aren't those of the whole molecule. Whether a search finds such a form is partly chance, and can make similar precursors' binding differ by over 2 eV. The precursor's carbon has no sink in the model's main runs, so any that stays shuts the face, and limits the growth by assumption. A lack of deposition by the precursor alone, or a window's upper end, is therefore no sign that it's stable. In the other limit, if its carbon can also become graphite with no barrier, which may be too easy, the precursor alone first goes on depositing at 300 °C in rev-vdW-DF2. Only bare C atoms and chains become graphite, so any other fragments can jam the face, and delay that by over 100 K. At 275 °C in rev-vdW-DF2; 275 to 300 °C in optB88-vdW the cycles don't settle, but swing, and their mean is given. Such swings need the model's uniform layer, and may not be real.", "rev-vdW-DF2": 623.0, "r²SCAN+rVV10": 648.0, "optB88-vdW": 623.0}], "agreement": {"margin": 25.0, "all methods": {"on_each_member's_sign": {"agree": 3, "disagree": 0}, "on_each_pair's_order": {"agree": 1, "disagree": 0, "too_close_to_tell": 2}}, "r²SCAN+rVV10 against rev-vdW-DF2": {"on_each_member's_sign": {"agree": 3, "disagree": 0}, "on_each_pair's_order": {"agree": 1, "disagree": 0, "too_close_to_tell": 2}, "mean_difference": 16.7, "mean_absolute_difference_as_percent_of_the_mean_size": 2.6, "mean_absolute_difference_in_changes_between_members_as_percent_of_their_mean_size": 50.0}, "optB88-vdW against rev-vdW-DF2": {"on_each_member's_sign": {"agree": 3, "disagree": 0}, "on_each_pair's_order": {"agree": 1, "disagree": 0, "too_close_to_tell": 2}, "mean_difference": 8.33, "mean_absolute_difference_as_percent_of_the_mean_size": 1.3, "mean_absolute_difference_in_changes_between_members_as_percent_of_their_mean_size": 50.0}}}, {"quantity": "the lowest temperature at which one dose of the precursor by itself leaves a C atom a nm² in broken ligands, in K", "methods_and_checks": ["Our own mean-field simulations of thermal ALD on one face of the film, every 25 °C from 50 to 650 °C, with rate constants from plane-wave DFT: rev-vdW-DF2's structures and vibrations, and each functional's single points. Doses are 10 Pa of the precursor for 2 s and 100 Pa of each co-reactant for 10 s. optB88-vdW is close kin to rev-vdW-DF2, and RPBE has no dispersion, which can give a molecule a false barrier to landing. The model has only the film's own surface and buries free carbon only where a quantity says so, so it can miss the decomposition that ends a real window. It assumes that by-products never return, so that an uphill cycle can run, that a dose of Si or B limits itself, and that just one layer of a compound film can react in a cycle, and mixes freely. It also assumes that H and a co-reactant's own species don't crowd the precursor's, though in DFT's layers they do. Many windows rest on that, so a note gives rev-vdW-DF2's value with shared crowding where it differs. Each cycle has its own list of steps, whose choice can change a carbon-bearing precursor's growth hundreds of times, and decide whether there is any. A full layer can jam, since a step's products need their whole size in it, which can give a false lack of growth. Growth can be very sensitive to those sizes: making one residue 7% smaller cut one cycle's a hundredfold, and giving fragments that differ only in H their own sizes, in place of one, moved some onsets by over 200 K, in several functionals alike. Growth counts as the film's where it's near its composition, the precursor doesn't go on depositing with its residues, and no one foreign solid stays favoured, with over one atom a nm² of its foreign elements on the face, through all the doses (in unlimited growth, the precursor's) of the last cycle, or of most of the last ones where they swing. One usually is after some dose, so a real film may be impure. Growth doesn't count as self-limited where a longer dose of the precursor, or of a co-reactant with Al or Zn, was found to raise the deposit steeply, to several layers. All four functionals put every checked deposition from a halide, a carbonyl or RuO4 too far uphill, by about half of its enthalpy's mean size, so a lack of growth, or etching, may be false even where they agree. This model missed our pass mark against published processes (70% of each outcome right, and temperatures within 50 K, better than guessing their median and 75% in order). So did an earlier version, whose cases guided its changes. It ran at its own doses, on flat faces, and is fitted to no case, but wasn't built blind to any. Growth counted, self-limited or not, at any temperature that the paper tried, unless one foreign solid stayed favoured. The figures are rev-vdW-DF2's. Its new cases are too few for a pass. Of 6 processes that grew the metal, it grew it in 3, but all of those are just old cases with one more dose. In 6 that grew an oxide or a nitride, it grew no metal, but nothing else either. For 7 precursors, its temperatures of decomposition were a mean 219 K from the published ones (42% of the absolute temperature; +162 K with its sign), or 120 K (23%; +40 K) if their carbon can become graphite, against 85 K for guessing their median. Many of the published ones are only upper bounds, and one is disputed. On the old cases, which are no test of the changes, it grew the metal in 19 of the 24 that did (RPBE in 4, and rev-vdW-DF2 in 2 if every adsorbate crowds every other), and wrongly in 3 of the 11 that didn't. It was off by 78 K (16%; +58 K) in 18 lowest reported temperatures of growth, against 47 K for guessing, and by 267 K (50%; +255 K) in 8 of decomposition, or 126 K (24%; +37 K) with graphite, against 86 K. Temperatures outside 50 to 650 °C count as those ends, and without graphite 9 of the 15 precursors didn't decompose below 650 °C. Most of the processes that grew the metal burn the ligands of Ru, Rh or Ir, and none confirms the model's growth from a chloride, or of a silicide or an aluminide. The model also missed our pass mark on published processes for Co, Cu, Ni, Pt, W and four nitrides, with no silicide or aluminide among them. They were listed beforehand, but the model was then changed after runs on closely related cycles, and a few weren't calculated. In rev-vdW-DF2 it grew the metal in 13 of 15 that did (7 if every adsorbate crowds every other, and 4 in RPBE), though two of those were only a Cu precursor's own decomposition. The count stayed at 13 until more of nitrogen's steps were added, which made it 14, but that came after these results had been seen, so the gain is no test. It grew the metal in just 2 of 12 more that had been set aside as poorer tests. It grew a conducting nitride in 2 of 10 that did, and only from 450 °C. Of 28 that gave an oxide, another nitride or nothing, it wrongly grew the conductor in 11 (4 with that crowding), and nothing in 14. With O₂ or O₃ as the only co-reactant, all 12 processes of Co, Cu, Ni and W really gave oxides, but it gave the metal in 7. It was off by a mean 122 K (23% of the absolute temperature; +89 K with its sign) in 11 lowest reported temperatures of growth, most of all on the nitrides, against 79 K for guessing their median. In 11 temperatures of decomposition, many only bounds and none on Cu or Ni, it was off by 264 K (51%; +264 K), or 135 K (26%; +84 K) with graphite, against 66 K. Those figures count as 650 °C the 2 that didn't grow below that, and the 7 that didn't decompose (1 with graphite)."], "members": [{"member": "Rh(100)", "note": "None up to 923 K in RPBE. Perhaps lower in rev-vdW-DF2, r²SCAN+rVV10 and optB88-vdW. The precursor's carbon has no sink in the model's main runs, so any that stays shuts the face, and limits the growth by assumption. A lack of deposition by the precursor alone, or a window's upper end, is therefore no sign that it's stable. In the other limit, if its carbon can also become graphite with no barrier, which may be too easy, the precursor alone first goes on depositing at 275 °C in rev-vdW-DF2. Only bare C atoms and chains become graphite, so any other fragments can jam the face, and delay that by over 100 K.", "rev-vdW-DF2": 323.0, "r²SCAN+rVV10": 323.0, "optB88-vdW": 323.0}, {"member": "Rh(111)", "note": "None up to 923 K in RPBE. Perhaps lower in rev-vdW-DF2, r²SCAN+rVV10 and optB88-vdW. The precursor's carbon has no sink in the model's main runs, so any that stays shuts the face, and limits the growth by assumption. A lack of deposition by the precursor alone, or a window's upper end, is therefore no sign that it's stable. In the other limit, if its carbon can also become graphite with no barrier, which may be too easy, the precursor alone first goes on depositing at 375 °C in rev-vdW-DF2. Only bare C atoms and chains become graphite, so any other fragments can jam the face, and delay that by over 100 K.", "rev-vdW-DF2": 323.0, "r²SCAN+rVV10": 323.0, "optB88-vdW": 323.0}, {"member": "Rh(211)", "note": "None up to 923 K in RPBE. Perhaps lower in rev-vdW-DF2, r²SCAN+rVV10 and optB88-vdW. In the model all sites are alike, and each fragment and top has the best place that was found, so on this face every site can act as the step's edge, and the terraces have no paths of their own. As the precursor lands, a ligand already lets go of much of its hold on the metal, so its binding includes that, and its first barriers aren't those of the whole molecule. Whether a search finds such a form is partly chance, and can make similar precursors' binding differ by over 2 eV. The precursor's carbon has no sink in the model's main runs, so any that stays shuts the face, and limits the growth by assumption. A lack of deposition by the precursor alone, or a window's upper end, is therefore no sign that it's stable. In the other limit, if its carbon can also become graphite with no barrier, which may be too easy, the precursor alone first goes on depositing at 300 °C in rev-vdW-DF2. Only bare C atoms and chains become graphite, so any other fragments can jam the face, and delay that by over 100 K.", "rev-vdW-DF2": 323.0, "r²SCAN+rVV10": 323.0, "optB88-vdW": 323.0}], "agreement": {"margin": 25.0, "all methods": {"on_each_member's_sign": {"agree": 3, "disagree": 0}, "on_each_pair's_order": {"agree": 0, "disagree": 0, "too_close_to_tell": 3}}, "r²SCAN+rVV10 against rev-vdW-DF2": {"on_each_member's_sign": {"agree": 3, "disagree": 0}, "on_each_pair's_order": {"agree": 0, "disagree": 0, "too_close_to_tell": 3}, "mean_difference": 0.0, "mean_absolute_difference_as_percent_of_the_mean_size": 0.0, "mean_absolute_difference_in_changes_between_members_as_percent_of_their_mean_size": null}, "optB88-vdW against rev-vdW-DF2": {"on_each_member's_sign": {"agree": 3, "disagree": 0}, "on_each_pair's_order": {"agree": 0, "disagree": 0, "too_close_to_tell": 3}, "mean_difference": 0.0, "mean_absolute_difference_as_percent_of_the_mean_size": 0.0, "mean_absolute_difference_in_changes_between_members_as_percent_of_their_mean_size": null}}}, {"quantity": "the lowest temperature at which the precursor by itself goes on depositing if its carbon can also become graphite with no barrier, in K", "methods_and_checks": ["Our own mean-field simulations of thermal ALD on one face of the film, every 25 °C from 50 to 650 °C, with rate constants from plane-wave DFT: rev-vdW-DF2's structures and vibrations, and each functional's single points. Doses are 10 Pa of the precursor for 2 s and 100 Pa of each co-reactant for 10 s. optB88-vdW is close kin to rev-vdW-DF2, and RPBE has no dispersion, which can give a molecule a false barrier to landing. The model has only the film's own surface and buries free carbon only where a quantity says so, so it can miss the decomposition that ends a real window. It assumes that by-products never return, so that an uphill cycle can run, that a dose of Si or B limits itself, and that just one layer of a compound film can react in a cycle, and mixes freely. It also assumes that H and a co-reactant's own species don't crowd the precursor's, though in DFT's layers they do. Many windows rest on that, so a note gives rev-vdW-DF2's value with shared crowding where it differs. Each cycle has its own list of steps, whose choice can change a carbon-bearing precursor's growth hundreds of times, and decide whether there is any. A full layer can jam, since a step's products need their whole size in it, which can give a false lack of growth. Growth can be very sensitive to those sizes: making one residue 7% smaller cut one cycle's a hundredfold, and giving fragments that differ only in H their own sizes, in place of one, moved some onsets by over 200 K, in several functionals alike. Growth counts as the film's where it's near its composition, the precursor doesn't go on depositing with its residues, and no one foreign solid stays favoured, with over one atom a nm² of its foreign elements on the face, through all the doses (in unlimited growth, the precursor's) of the last cycle, or of most of the last ones where they swing. One usually is after some dose, so a real film may be impure. Growth doesn't count as self-limited where a longer dose of the precursor, or of a co-reactant with Al or Zn, was found to raise the deposit steeply, to several layers. All four functionals put every checked deposition from a halide, a carbonyl or RuO4 too far uphill, by about half of its enthalpy's mean size, so a lack of growth, or etching, may be false even where they agree. This model missed our pass mark against published processes (70% of each outcome right, and temperatures within 50 K, better than guessing their median and 75% in order). So did an earlier version, whose cases guided its changes. It ran at its own doses, on flat faces, and is fitted to no case, but wasn't built blind to any. Growth counted, self-limited or not, at any temperature that the paper tried, unless one foreign solid stayed favoured. The figures are rev-vdW-DF2's. Its new cases are too few for a pass. Of 6 processes that grew the metal, it grew it in 3, but all of those are just old cases with one more dose. In 6 that grew an oxide or a nitride, it grew no metal, but nothing else either. For 7 precursors, its temperatures of decomposition were a mean 219 K from the published ones (42% of the absolute temperature; +162 K with its sign), or 120 K (23%; +40 K) if their carbon can become graphite, against 85 K for guessing their median. Many of the published ones are only upper bounds, and one is disputed. On the old cases, which are no test of the changes, it grew the metal in 19 of the 24 that did (RPBE in 4, and rev-vdW-DF2 in 2 if every adsorbate crowds every other), and wrongly in 3 of the 11 that didn't. It was off by 78 K (16%; +58 K) in 18 lowest reported temperatures of growth, against 47 K for guessing, and by 267 K (50%; +255 K) in 8 of decomposition, or 126 K (24%; +37 K) with graphite, against 86 K. Temperatures outside 50 to 650 °C count as those ends, and without graphite 9 of the 15 precursors didn't decompose below 650 °C. Most of the processes that grew the metal burn the ligands of Ru, Rh or Ir, and none confirms the model's growth from a chloride, or of a silicide or an aluminide. The model also missed our pass mark on published processes for Co, Cu, Ni, Pt, W and four nitrides, with no silicide or aluminide among them. They were listed beforehand, but the model was then changed after runs on closely related cycles, and a few weren't calculated. In rev-vdW-DF2 it grew the metal in 13 of 15 that did (7 if every adsorbate crowds every other, and 4 in RPBE), though two of those were only a Cu precursor's own decomposition. The count stayed at 13 until more of nitrogen's steps were added, which made it 14, but that came after these results had been seen, so the gain is no test. It grew the metal in just 2 of 12 more that had been set aside as poorer tests. It grew a conducting nitride in 2 of 10 that did, and only from 450 °C. Of 28 that gave an oxide, another nitride or nothing, it wrongly grew the conductor in 11 (4 with that crowding), and nothing in 14. With O₂ or O₃ as the only co-reactant, all 12 processes of Co, Cu, Ni and W really gave oxides, but it gave the metal in 7. It was off by a mean 122 K (23% of the absolute temperature; +89 K with its sign) in 11 lowest reported temperatures of growth, most of all on the nitrides, against 79 K for guessing their median. In 11 temperatures of decomposition, many only bounds and none on Cu or Ni, it was off by 264 K (51%; +264 K), or 135 K (26%; +84 K) with graphite, against 66 K. Those figures count as 650 °C the 2 that didn't grow below that, and the 7 that didn't decompose (1 with graphite)."], "members": [{"member": "Rh(100)", "note": "No temperature can be given in RPBE. The precursor's carbon has no sink in the model's main runs, so any that stays shuts the face, and limits the growth by assumption. A lack of deposition by the precursor alone, or a window's upper end, is therefore no sign that it's stable. In the other limit, if its carbon can also become graphite with no barrier, which may be too easy, the precursor alone first goes on depositing at 275 °C in rev-vdW-DF2. Only bare C atoms and chains become graphite, so any other fragments can jam the face, and delay that by over 100 K.", "rev-vdW-DF2": 548.0, "r²SCAN+rVV10": 598.0, "optB88-vdW": 573.0}, {"member": "Rh(111)", "note": "No temperature can be given in RPBE. The precursor's carbon has no sink in the model's main runs, so any that stays shuts the face, and limits the growth by assumption. A lack of deposition by the precursor alone, or a window's upper end, is therefore no sign that it's stable. In the other limit, if its carbon can also become graphite with no barrier, which may be too easy, the precursor alone first goes on depositing at 375 °C in rev-vdW-DF2. Only bare C atoms and chains become graphite, so any other fragments can jam the face, and delay that by over 100 K.", "rev-vdW-DF2": 648.0, "r²SCAN+rVV10": 673.0, "optB88-vdW": 673.0}, {"member": "Rh(211)", "note": "No temperature can be given in RPBE. With shared crowding, 598 K. In the model all sites are alike, and each fragment and top has the best place that was found, so on this face every site can act as the step's edge, and the terraces have no paths of their own. As the precursor lands, a ligand already lets go of much of its hold on the metal, so its binding includes that, and its first barriers aren't those of the whole molecule. Whether a search finds such a form is partly chance, and can make similar precursors' binding differ by over 2 eV. The precursor's carbon has no sink in the model's main runs, so any that stays shuts the face, and limits the growth by assumption. A lack of deposition by the precursor alone, or a window's upper end, is therefore no sign that it's stable. In the other limit, if its carbon can also become graphite with no barrier, which may be too easy, the precursor alone first goes on depositing at 300 °C in rev-vdW-DF2. Only bare C atoms and chains become graphite, so any other fragments can jam the face, and delay that by over 100 K.", "rev-vdW-DF2": 573.0, "r²SCAN+rVV10": 623.0, "optB88-vdW": 598.0}], "agreement": {"margin": 25.0, "all methods": {"on_each_member's_sign": {"agree": 3, "disagree": 0}, "on_each_pair's_order": {"agree": 2, "disagree": 0, "too_close_to_tell": 1}}, "r²SCAN+rVV10 against rev-vdW-DF2": {"on_each_member's_sign": {"agree": 3, "disagree": 0}, "on_each_pair's_order": {"agree": 2, "disagree": 0, "too_close_to_tell": 1}, "mean_difference": 41.7, "mean_absolute_difference_as_percent_of_the_mean_size": 7.1, "mean_absolute_difference_in_changes_between_members_as_percent_of_their_mean_size": 25.0}, "optB88-vdW against rev-vdW-DF2": {"on_each_member's_sign": {"agree": 3, "disagree": 0}, "on_each_pair's_order": {"agree": 2, "disagree": 0, "too_close_to_tell": 1}, "mean_difference": 25.0, "mean_absolute_difference_as_percent_of_the_mean_size": 4.2, "mean_absolute_difference_in_changes_between_members_as_percent_of_their_mean_size": 0.0}}}, {"quantity": "the width of the film's window of self-limited growth up to 400 °C, in K (25 for each temperature in it)", "methods_and_checks": ["Our own mean-field simulations of thermal ALD on one face of the film, every 25 °C from 50 to 650 °C, with rate constants from plane-wave DFT: rev-vdW-DF2's structures and vibrations, and each functional's single points. Doses are 10 Pa of the precursor for 2 s and 100 Pa of each co-reactant for 10 s. optB88-vdW is close kin to rev-vdW-DF2, and RPBE has no dispersion, which can give a molecule a false barrier to landing. The model has only the film's own surface and buries free carbon only where a quantity says so, so it can miss the decomposition that ends a real window. It assumes that by-products never return, so that an uphill cycle can run, that a dose of Si or B limits itself, and that just one layer of a compound film can react in a cycle, and mixes freely. It also assumes that H and a co-reactant's own species don't crowd the precursor's, though in DFT's layers they do. Many windows rest on that, so a note gives rev-vdW-DF2's value with shared crowding where it differs. Each cycle has its own list of steps, whose choice can change a carbon-bearing precursor's growth hundreds of times, and decide whether there is any. A full layer can jam, since a step's products need their whole size in it, which can give a false lack of growth. Growth can be very sensitive to those sizes: making one residue 7% smaller cut one cycle's a hundredfold, and giving fragments that differ only in H their own sizes, in place of one, moved some onsets by over 200 K, in several functionals alike. Growth counts as the film's where it's near its composition, the precursor doesn't go on depositing with its residues, and no one foreign solid stays favoured, with over one atom a nm² of its foreign elements on the face, through all the doses (in unlimited growth, the precursor's) of the last cycle, or of most of the last ones where they swing. One usually is after some dose, so a real film may be impure. Growth doesn't count as self-limited where a longer dose of the precursor, or of a co-reactant with Al or Zn, was found to raise the deposit steeply, to several layers. All four functionals put every checked deposition from a halide, a carbonyl or RuO4 too far uphill, by about half of its enthalpy's mean size, so a lack of growth, or etching, may be false even where they agree. This model missed our pass mark against published processes (70% of each outcome right, and temperatures within 50 K, better than guessing their median and 75% in order). So did an earlier version, whose cases guided its changes. It ran at its own doses, on flat faces, and is fitted to no case, but wasn't built blind to any. Growth counted, self-limited or not, at any temperature that the paper tried, unless one foreign solid stayed favoured. The figures are rev-vdW-DF2's. Its new cases are too few for a pass. Of 6 processes that grew the metal, it grew it in 3, but all of those are just old cases with one more dose. In 6 that grew an oxide or a nitride, it grew no metal, but nothing else either. For 7 precursors, its temperatures of decomposition were a mean 219 K from the published ones (42% of the absolute temperature; +162 K with its sign), or 120 K (23%; +40 K) if their carbon can become graphite, against 85 K for guessing their median. Many of the published ones are only upper bounds, and one is disputed. On the old cases, which are no test of the changes, it grew the metal in 19 of the 24 that did (RPBE in 4, and rev-vdW-DF2 in 2 if every adsorbate crowds every other), and wrongly in 3 of the 11 that didn't. It was off by 78 K (16%; +58 K) in 18 lowest reported temperatures of growth, against 47 K for guessing, and by 267 K (50%; +255 K) in 8 of decomposition, or 126 K (24%; +37 K) with graphite, against 86 K. Temperatures outside 50 to 650 °C count as those ends, and without graphite 9 of the 15 precursors didn't decompose below 650 °C. Most of the processes that grew the metal burn the ligands of Ru, Rh or Ir, and none confirms the model's growth from a chloride, or of a silicide or an aluminide. The model also missed our pass mark on published processes for Co, Cu, Ni, Pt, W and four nitrides, with no silicide or aluminide among them. They were listed beforehand, but the model was then changed after runs on closely related cycles, and a few weren't calculated. In rev-vdW-DF2 it grew the metal in 13 of 15 that did (7 if every adsorbate crowds every other, and 4 in RPBE), though two of those were only a Cu precursor's own decomposition. The count stayed at 13 until more of nitrogen's steps were added, which made it 14, but that came after these results had been seen, so the gain is no test. It grew the metal in just 2 of 12 more that had been set aside as poorer tests. It grew a conducting nitride in 2 of 10 that did, and only from 450 °C. Of 28 that gave an oxide, another nitride or nothing, it wrongly grew the conductor in 11 (4 with that crowding), and nothing in 14. With O₂ or O₃ as the only co-reactant, all 12 processes of Co, Cu, Ni and W really gave oxides, but it gave the metal in 7. It was off by a mean 122 K (23% of the absolute temperature; +89 K with its sign) in 11 lowest reported temperatures of growth, most of all on the nitrides, against 79 K for guessing their median. In 11 temperatures of decomposition, many only bounds and none on Cu or Ni, it was off by 264 K (51%; +264 K), or 135 K (26%; +84 K) with graphite, against 66 K. Those figures count as 650 °C the 2 that didn't grow below that, and the 7 that didn't decompose (1 with graphite)."], "members": [{"member": "Rh(100)", "note": "With shared crowding, 0 K. The precursor's own deposition leaves 0 K of rev-vdW-DF2's window if its carbon can also become graphite with no barrier. At 400 °C, in most or all of the last cycles, rev-vdW-DF2 favours solid C after Rh(cod)Cp, by 0.64 eV an atom. The model keeps such atoms on top, for another dose to remove, so a real film may be less pure, or that solid. The precursor's carbon has no sink in the model's main runs, so any that stays shuts the face, and limits the growth by assumption. A lack of deposition by the precursor alone, or a window's upper end, is therefore no sign that it's stable. In the other limit, if its carbon can also become graphite with no barrier, which may be too easy, the precursor alone first goes on depositing at 275 °C in rev-vdW-DF2. Only bare C atoms and chains become graphite, so any other fragments can jam the face, and delay that by over 100 K. At 350 to 400 °C in rev-vdW-DF2; 425 °C in r²SCAN+rVV10; 375 to 425 °C in optB88-vdW the cycles don't settle, but swing, and their mean is given. Such swings need the model's uniform layer, and may not be real.", "rev-vdW-DF2": 25.0, "r²SCAN+rVV10": 0.0, "optB88-vdW": 0.0, "RPBE": 0.0}, {"member": "Rh(111)", "note": "With shared crowding, 0 K. The precursor's own deposition leaves 0 K of rev-vdW-DF2's window if its carbon can also become graphite with no barrier. At 400 °C rev-vdW-DF2 favours solid C after Rh(cod)Cp, by 0.82 eV an atom. The model keeps such atoms on top, for another dose to remove, so a real film may be less pure, or that solid. The precursor's carbon has no sink in the model's main runs, so any that stays shuts the face, and limits the growth by assumption. A lack of deposition by the precursor alone, or a window's upper end, is therefore no sign that it's stable. In the other limit, if its carbon can also become graphite with no barrier, which may be too easy, the precursor alone first goes on depositing at 375 °C in rev-vdW-DF2. Only bare C atoms and chains become graphite, so any other fragments can jam the face, and delay that by over 100 K. At 300 to 350 °C in rev-vdW-DF2; 350 to 375 °C in r²SCAN+rVV10; 325 to 375 °C in optB88-vdW the cycles don't settle, but swing, and their mean is given. Such swings need the model's uniform layer, and may not be real.", "rev-vdW-DF2": 50.0, "r²SCAN+rVV10": 50.0, "optB88-vdW": 50.0, "RPBE": 0.0}, {"member": "Rh(211)", "note": "With shared crowding, 0 K. The precursor's own deposition leaves 0 K of rev-vdW-DF2's window if its carbon can also become graphite with no barrier. At 375 °C rev-vdW-DF2 favours solid C after Rh(cod)Cp, by 1.07 eV an atom. The model keeps such atoms on top, for another dose to remove, so a real film may be less pure, or that solid. In the model all sites are alike, and each fragment and top has the best place that was found, so on this face every site can act as the step's edge, and the terraces have no paths of their own. As the precursor lands, a ligand already lets go of much of its hold on the metal, so its binding includes that, and its first barriers aren't those of the whole molecule. Whether a search finds such a form is partly chance, and can make similar precursors' binding differ by over 2 eV. The precursor's carbon has no sink in the model's main runs, so any that stays shuts the face, and limits the growth by assumption. A lack of deposition by the precursor alone, or a window's upper end, is therefore no sign that it's stable. In the other limit, if its carbon can also become graphite with no barrier, which may be too easy, the precursor alone first goes on depositing at 300 °C in rev-vdW-DF2. Only bare C atoms and chains become graphite, so any other fragments can jam the face, and delay that by over 100 K. At 275 °C in rev-vdW-DF2; 275 to 300 °C in optB88-vdW the cycles don't settle, but swing, and their mean is given. Such swings need the model's uniform layer, and may not be real.", "rev-vdW-DF2": 75.0, "r²SCAN+rVV10": 50.0, "optB88-vdW": 75.0, "RPBE": 0.0}], "agreement": {"margin": 25.0, "all methods but RPBE": {"on_each_member's_sign": {"agree": 2, "disagree": 0, "too_close_to_tell": 1}, "on_each_pair's_order": {"agree": 1, "disagree": 0, "too_close_to_tell": 2}}, "all methods": {"on_each_member's_sign": {"agree": 0, "disagree": 0, "too_close_to_tell": 3}, "on_each_pair's_order": {"agree": 0, "disagree": 0, "too_close_to_tell": 3}}, "r²SCAN+rVV10 against rev-vdW-DF2": {"on_each_member's_sign": {"agree": 2, "disagree": 0, "too_close_to_tell": 1}, "on_each_pair's_order": {"agree": 1, "disagree": 0, "too_close_to_tell": 2}, "mean_difference": -16.7, "mean_absolute_difference_as_percent_of_the_mean_size": 33.3, "mean_absolute_difference_in_changes_between_members_as_percent_of_their_mean_size": 50.0}, "optB88-vdW against rev-vdW-DF2": {"on_each_member's_sign": {"agree": 2, "disagree": 0, "too_close_to_tell": 1}, "on_each_pair's_order": {"agree": 1, "disagree": 0, "too_close_to_tell": 2}, "mean_difference": -8.33, "mean_absolute_difference_as_percent_of_the_mean_size": 16.7, "mean_absolute_difference_in_changes_between_members_as_percent_of_their_mean_size": 50.0}, "RPBE against rev-vdW-DF2": {"on_each_member's_sign": {"agree": 0, "disagree": 0, "too_close_to_tell": 3}, "on_each_pair's_order": {"agree": 0, "disagree": 0, "too_close_to_tell": 3}, "mean_difference": -50.0, "mean_absolute_difference_as_percent_of_the_mean_size": 100.0, "mean_absolute_difference_in_changes_between_members_as_percent_of_their_mean_size": 100.0}}}]}